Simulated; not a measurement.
{"formula": "MgInCr4Se8", "space_group": "F-43m", "property": "magnetocrystalline anisotropy and orbital moments", "method": {"name": "r²SCAN with spin–orbit coupling, by second variation with a local stand-in for r²SCAN's exchange–correlation kernel in the spins' response", "program": "dft", "known_error": "We haven't tested its orbital moments against measurements."}, "notes": ["Orbital moments are means over a site's atoms, within atomic spheres, in second variation, and positive where parallel to the atom's spin.", "The finest k-mesh has 125 points, with 174 empty bands and a smearing of 0.1 eV.", "An element's sites are numbered as they come in the structure.", "The remaining notes are on the crystal's structure and ground state.", "Without a U, r²SCAN can turn an insulating sulfide or selenide with moments into a metal, as r²SCAN did GaV₄S₈ in our tests, though most such metals had no gap in HSE06 either.", "r²SCAN can give a metal moments that are too large, or that the real one lacks, and can choose the wrong order."], "values": {"anisotropy_constant_MJ_per_m3": null, "spin_magnetisation_T": 0.47, "orbital_moments_μB": {"spins along a": {"Cr": -0.006, "Se1": 0.002, "Se2": 0.003}}}, "structure": {"cell": {"a": 10.819}, "sites": [["Mg", "4a", 0, 0, 0], ["In", "4c", 0.25, 0.25, 0.25], ["Cr", "16e", 0.6277, 0.6277, 0.6277], ["Se", "16e", 0.3897, 0.3897, 0.3897], ["Se", "16e", 0.8633, 0.8633, 0.8633]], "relaxed_in": "r²SCAN", "starting_structure": "a guess, made by putting other elements into another crystal's structure, and relaxing or resizing it with learned potentials"}, "ground_state": {"method": "r²SCAN", "program": "dft", "energy_above_hull_meV_per_atom": 12, "magnetic_order": "ferromagnetic"}, "notes_on_the_results": {"notes": ["Spin–orbit coupling is added to the collinear state by second variation. In r²SCAN the spin moments within atomic spheres are Cr 3.10, Se1 −0.09, Se2 −0.11 μB.", "The crystal and its order are cubic, so to second order in the coupling no direction is favoured. The fourth-order constant that is left isn't calculated. In a metal it is usually some hundredths of a MJ/m³, but can be much more where an atom has a large orbital moment.", "The remaining notes are on the crystal's structure and ground state.", "The ground state's Fermi level lies about 0.8 eV above a gap of about 0.6 eV, with 1 electron between them for every 14 atoms."]}, "run_times": {"this_property": ["r²SCAN single point with force-theorem magnetic anisotropy (14 atoms, 5×5×5 k-mesh, spin-polarised): 3.0 min on 4 vCPUs (AMD EPYC)."]}}